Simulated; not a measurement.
{"formula": "RaLuAgS3", "space_group": "C2/m", "property": "Bader charges", "method": {"name": "r²SCAN, with Bader's analysis of the density", "program": "our DFT code", "known_error": "In our tests on over 100 crystals, our DFT code's and VASP's mean charges of an element differed by 0.01 e in the median, and by about 0.3 e at most, in perchlorates, where our DFT code's match a calculation with all the electrons."}, "notes": ["Sites are numbered by element in the order of the structure's list, and are given only where an element's atoms differ by 0.05 e or more.", "A Bader charge is not an oxidation state: in a salt it's usually smaller, and in an alloy it also counts how the atoms share the space.", "Our own script averages the atoms' charges, and gives any maximum of the density on a bond between two like atoms of a non-metal or metalloid to those atoms.", "The values leave out spin–orbit coupling.", "The remaining notes are on the crystal's structure and ground state.", "Nearly all the compounds of Ra from which the hull is built are copies of like elements' compounds, so a missing competing phase is likelier than usual.", "r²SCAN puts Cu's and Ag's filled d levels too high, so such a compound's gap is typically 0.6 to 1.1 eV too narrow, and can close."], "values": {"mean_charges_e": {"Ag": 0.38, "Ra": 1.5, "Lu": 2.02, "S": -1.3}, "charges_of_unlike_sites_e": {"S1": -1.22, "S2": -1.13, "S3": -1.35, "S4": -1.38}, "mean_basin_volumes_Å3": {"Ag": 21.4, "Ra": 29.3, "Lu": 14.2, "S": 28.4}}, "structure": {"cell": {"a": 17.516, "b": 4.043, "c": 8.668, "beta": 102.3}, "sites": [["Ag", "4i", 0.0166, 0, 0.7096], ["Ra", "4i", 0.3623, 0, 0.9299], ["Lu", "4i", 0.3369, 0, 0.424], ["S", "2a", 0, 0, 0], ["S", "2d", 0, 0.5, 0.5], ["S", "4i", 0.1734, 0, 0.7877], ["S", "4i", 0.1765, 0, 0.3752]], "relaxed_in": "r²SCAN", "starting_structure": "a guess, made by putting other elements into another crystal's structure, with its cell estimated from like compounds, by learned potentials and a fit to DFT's volumes"}, "ground_state": {"method": "r²SCAN", "program": "our DFT code", "energy_above_hull_meV_per_atom": 25, "magnetic_order": "none"}, "run_times": {"this_property": ["Our DFT code, r²SCAN single point with Bader charges (12 atoms, 162 k-points): 23 s on 16 vCPUs (Intel Xeon)."]}}